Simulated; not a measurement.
{"property": "how strain changes a point defect's energies", "host": "α-Al2O3", "formula": "Al2O3", "defect": "F on a site of O paired with N on a site of O", "symbol": "F_O–N_O", "method": "Plane-wave PAW DFT, in a supercell of 190 sites with one k-point away from Γ, Gaussian smearing of 0.01 eV and no symmetry, at 0 K and without vibrations, dispersion or spin–orbit coupling. Each charge starts from its own lowest site, structure and spin, which a search of many sites, rebonded shapes and random moves had found in r²SCAN and HSE06, without strain and with an older build. HSE06 relaxed the atoms to 0.005 eV/Å without strain, and to 0.01 at each strain of the series. DD-r²SCAN and r²SCAN each moved the atoms again, without strain. Each method has its own lattice and elastic constants, and its cutoff's middle is 510 eV in HSE06, 570 eV in DD-r²SCAN and 570 eV in r²SCAN. DD-r²SCAN is a dielectric-dependent global hybrid on r²SCAN, whose 32.2% of exact exchange is the inverse of r²SCAN's optical permittivity. G₀W₀ gives only the slope of the host's gap, on r²SCAN's orbitals and lattice and among 4×4×4 k-points. Each relaxed cell was searched for lower electronic states, with an open shell's net spin held. A strained one starts from the unstrained structure and magnetic order, so another form may come lower under strain. Dipoles come from the stress less the perfect supercell's, averaged over the defect's own symmetry. Charged formation energies have Kumagai and Oba's correction, with r²SCAN's static permittivity and its slope in the strain. Their dipoles take the band edge's own slope, in place of the program's estimated offset.", "known_error": "Against measurements, and as a share of their mean size, HSE06 missed the volumes of 12 dopants in Si, Ge, GaAs and diamond by 20% on average, the pressure shifts of 16 levels in Si, Ge, GaAs and InP by 19%, and the traceless dipoles of 6 defects in Si and diamond by 26%, with every clear sign right. Most of those levels' shifts are largely the band's own. No other host was checked, and so no oxide or nitride.", "definitions": "Strain and stress are positive in tension. The conventional cell's a lies along x and its b in the plane of x and y, and tensors are listed as xx, yy, zz, yz, xz and xy. The elastic dipole is minus the formation energy's slope in the strain, with the atoms' chemical potentials fixed. The relaxation volume is that energy's slope in the pressure, where 1 Å³ is 6.24 meV/GPa. It's the crystal's change of volume at a fixed number of sites. An atom's listed neighbours are only its nearest, and may leave out bonds that are over about a tenth longer. A charged defect's values depend on where its electrons go, and have the Fermi level tied to the valence band's top unless they name the conduction band. Where a strain splits either edge, dipoles and slopes take its mean, while the series takes the highest valence state and the lowest conduction one. Under biaxial strain the crystal is a film on the named plane with a free face, and under uniaxial stress a bar along the named direction with free sides, both by linear elasticity. Slopes are for the printed orientation under each equivalent plane or direction. The series takes at each sign the one that lowers the energy most, as if the defect could turn. Each charge is oriented and turned by itself, so the difference of two charges' printed slopes needn't be a level's. The values hold only for the printed form and its copies under the host's symmetry. Any form on an unlike site or along an unlike bond wasn't strained, though it can lie close in energy and have slopes of the other sign.", "notes": ["At the charge +2: In the search this pair lay above its separated parts at every Fermi level, so it isn't bound, and would last only while they can't move.", "By the search it can also take the charge -2, +3 and +4, at which it wasn't strained.", "All the methods share a supercell and k-point that needn't have the host's symmetry. Where an unpaired electron has nearly equal orbitals to choose from, that can pick one or turn the dipole."], "host_crystal": {"space_group": "R-3c", "a_b_c_Å": {"HSE06": [4.753, 4.753, 12.98], "DD-r²SCAN": [4.719, 4.719, 12.89], "r²SCAN": [4.759, 4.759, 12.996]}, "volume_per_atom_Å3": {"HSE06": 8.46, "DD-r²SCAN": 8.29, "r²SCAN": 8.5}, "bulk_modulus_GPa": {"HSE06": 258, "DD-r²SCAN": 277, "r²SCAN": 255}, "elastic_constants_in_HSE06_GPa": {"C11": 500, "C12": 166, "C13": 121, "C14": 21, "C24": -21, "C33": 503, "C44": 150, "C56": 21, "C66": 167}, "band_gap_eV": {"HSE06": 8.17, "DD-r²SCAN": 10.51, "r²SCAN": 7.15}, "gap_under_pressure_meV_per_GPa": {"HSE06": 51.3, "DD-r²SCAN": 50.2, "r²SCAN": 49.6, "G₀W₀": 56.8}, "dipole_to_add_per_unit_charge_for_the_conduction_band_in_HSE06_eV": [17.6, 17.6, 5.3, 0.0, 0.0, 0.0]}, "states": [{"charge": 2, "net_spin_μB": 0, "structure_in_HSE06": {"point_group_within_0.1_Å": "1", "in_words": "One F has 3 Al at 1.87 to 2.07 Å, and lies 0.21 Å from a site of O, which in the perfect crystal has 4 neighbours at a mean 1.91 Å. One N has 1 O at 1.60 Å and 3 Al at 1.94 to 2.03 Å, and lies 0.37 Å from a site of O, which in the perfect crystal has 4 neighbours at a mean 1.91 Å. The host's other largest moves are O by 0.77 Å and Al by 0.38 Å.", "nearest_atoms_Å": ["F -1.14 -0.57 0.18", "N 1.14 0.57 -0.18", "O 0.70 -0.31 -1.44", "Al -2.80 -0.58 1.03", "Al -0.22 -2.01 -0.74", "Al 2.15 -0.63 0.95", "Al -0.34 1.18 -1.31", "Al 2.17 2.20 -0.83", "Al -0.30 0.81 1.48"]}, "Bader_charges_and_volumes_in_HSE06": "F -0.94 e and 10.4 Å³; N -1.39 e and 11.9 Å³; the perfect host's Al +2.59 e and 3.1 Å³; the perfect host's O -1.72 e and 12.0 Å³", "elastic_dipole_eV": {"HSE06": [5.9, 6.0, 17.4, -5.6, -3.6, 0.6], "DD-r²SCAN": [6.0, 6.0, 17.4, -6.1, -3.7, 0.7], "r²SCAN": [5.9, 6.2, 17.6, -5.6, -3.6, 0.7]}, "relaxation_volume_Å3": {"HSE06": 6.2, "DD-r²SCAN": 5.8, "r²SCAN": 6.4}, "relaxation_volume_with_the_Fermi_level_at_the_conduction_band_Å3": {"HSE06": 22.7, "DD-r²SCAN": 21.9, "r²SCAN": 22.3}, "slopes_of_the_formation_energy": {"meV_per_%_of_biaxial_strain": {"(0 0 1)": {"HSE06": -35, "DD-r²SCAN": -36, "r²SCAN": -37}}, "meV_per_%_of_strain_under_uniaxial_stress": {"[1 0 0]": {"HSE06": -22, "DD-r²SCAN": -23, "r²SCAN": -22}, "[0 1 0]": {"HSE06": 5, "DD-r²SCAN": 6, "r²SCAN": 5}, "[1 1 0]": {"HSE06": -20, "DD-r²SCAN": -21, "r²SCAN": -23}}}}, {"charge": 1, "net_spin_μB": 1, "structure_in_HSE06": {"point_group_within_0.04_Å": "1", "in_words": "One N has 4 Al at 1.87 to 2.10 Å, and lies on a site of O, which in the perfect crystal has 4 neighbours at a mean 1.91 Å. One F has 2 Al at 1.89 to 1.96 Å and 2 Al at 2.16 to 2.24 Å, and lies 0.15 Å from a site of O, which in the perfect crystal has 4 neighbours at a mean 1.91 Å. The largest moments, in μB, are 0.70 on N.", "nearest_atoms_Å": ["F -0.78 0.04 1.07", "N 0.77 -0.04 -1.07", "Al 0.09 1.54 -0.34", "Al -2.45 0.01 1.95", "Al 2.45 0.05 -2.02", "Al 0.05 -1.45 0.09", "Al 0.08 -1.40 -2.51", "Al 0.08 1.48 2.44"]}, "Bader_charges_and_volumes_in_HSE06": "N -1.72 e and 13.1 Å³; F -0.95 e and 10.6 Å³", "elastic_dipole_eV": {"HSE06": [2.0, 5.5, 11.3, 2.0, -3.5, 2.4], "DD-r²SCAN": [2.0, 5.7, 11.6, 2.2, -3.8, 2.6], "r²SCAN": [1.9, 5.4, 11.3, 1.9, -3.5, 2.4]}, "relaxation_volume_Å3": {"HSE06": 4.0, "DD-r²SCAN": 3.8, "r²SCAN": 4.0}, "relaxation_volume_with_the_Fermi_level_at_the_conduction_band_Å3": {"HSE06": 12.2, "DD-r²SCAN": 11.9, "r²SCAN": 11.9}, "slopes_of_the_formation_energy": {"meV_per_%_of_biaxial_strain": {"(0 0 1)": {"HSE06": -20, "DD-r²SCAN": -21, "r²SCAN": -20}}, "meV_per_%_of_strain_under_uniaxial_stress": {"[1 0 0]": {"HSE06": 20, "DD-r²SCAN": 21, "r²SCAN": 19}, "[0 1 0]": {"HSE06": 13, "DD-r²SCAN": 14, "r²SCAN": 12}, "[1 1 0]": {"HSE06": -54, "DD-r²SCAN": -57, "r²SCAN": -52}}}}, {"charge": 0, "net_spin_μB": 0, "structure_in_HSE06": {"point_group_within_0.1_Å": "1", "in_words": "One N has 4 Al at 1.83 to 1.88 Å, and lies on a site of O, which in the perfect crystal has 4 neighbours at a mean 1.91 Å. One F has 2 Al at 1.87 to 1.91 Å, and lies 0.21 Å from a site of O, which in the perfect crystal has 4 neighbours at a mean 1.91 Å.", "nearest_atoms_Å": ["F 1.16 -0.62 0.00", "N -1.16 0.62 0.00", "Al -0.50 2.12 0.80", "Al -2.84 0.79 -0.78", "Al 1.94 -2.04 0.93", "Al -0.62 -0.55 -1.36", "Al -0.62 -0.54 1.38", "Al 1.94 0.87 -0.91"]}, "Bader_charges_and_volumes_in_HSE06": "N -2.41 e and 14.1 Å³; F -0.95 e and 10.6 Å³", "elastic_dipole_eV": {"HSE06": [8.1, 4.7, 6.3, -1.1, 0.3, 1.4], "DD-r²SCAN": [8.4, 4.8, 6.5, -1.0, 0.4, 1.4], "r²SCAN": [8.0, 4.6, 6.2, -1.1, 0.3, 1.4]}, "relaxation_volume_Å3": {"HSE06": 4.0, "DD-r²SCAN": 3.8, "r²SCAN": 3.9}, "slopes_of_the_formation_energy": {"meV_per_%_of_biaxial_strain": {"(0 0 1)": {"HSE06": -98, "DD-r²SCAN": -101, "r²SCAN": -97}}, "meV_per_%_of_strain_under_uniaxial_stress": {"[1 0 0]": {"HSE06": -59, "DD-r²SCAN": -61, "r²SCAN": -59}, "[0 1 0]": {"HSE06": -7, "DD-r²SCAN": -8, "r²SCAN": -7}, "[1 1 0]": {"HSE06": -37, "DD-r²SCAN": -38, "r²SCAN": -37}}}}], "levels": [{"transition": "(+2/+1)", "notes": ["These charges' lowest forms are different centres, on unlike sites, along unlike axes or with their parts exchanged. So this level and its shifts hold only if the defect can move from one to the other."], "above_the_valence_band_eV": {"HSE06": 0.96, "DD-r²SCAN": 1.67, "r²SCAN": 0.0}, "growth_of_its_distance_from_the_valence_band_meV_per_GPa": {"HSE06": -14, "DD-r²SCAN": -12, "r²SCAN": -15}, "growth_of_its_distance_from_the_conduction_band_meV_per_GPa": {"HSE06": 65, "DD-r²SCAN": 63, "r²SCAN": 64}}, {"transition": "(+1/0)", "notes": ["These charges' lowest forms are different centres, on unlike sites, along unlike axes or with their parts exchanged. So this level and its shifts hold only if the defect can move from one to the other."], "above_the_valence_band_eV": {"HSE06": 2.36, "DD-r²SCAN": 3.56, "r²SCAN": 1.65}, "growth_of_its_distance_from_the_valence_band_meV_per_GPa": {"HSE06": 0, "DD-r²SCAN": 0, "r²SCAN": 0}, "growth_of_its_distance_from_the_conduction_band_meV_per_GPa": {"HSE06": 52, "DD-r²SCAN": 50, "r²SCAN": 50}}], "agreement_of_the_methods": "Each of the defect's volumes and slopes has 3 methods. Of the 18 that aren't close to zero, they agree on every sign, and their range is a median 5% of the largest size. They agree on the order of the charges' volumes.", "series_in_HSE06": {"hydrostatic_pressure": {"volume_change_%": [-1.5, 0.0, 1.5], "pressure_GPa": [3.99, 0.0, -3.74], "band_gap_eV": [8.369, 8.17, 7.973], "charge_+2": {"change_in_formation_energy_meV": [149, 0, -151], "the_same_at_the_conduction_band_meV": [547, 0, -545], "mean_distance_from_F_to_its_3_nearest_Al_Å": [1.947, 1.958, 1.968], "mean_distance_from_N_to_its_1_nearest_O_Å": [1.596, 1.598, 1.599]}, "charge_+1": {"change_in_formation_energy_meV": [97, 0, -97], "the_same_at_the_conduction_band_meV": [296, 0, -294], "mean_distance_from_N_to_its_4_nearest_Al_Å": [1.956, 1.967, 1.978], "mean_distance_from_F_to_its_2_nearest_Al_Å": [1.916, 1.927, 1.937]}, "charge_0": {"change_in_formation_energy_meV": [96, 0, -96], "mean_distance_from_N_to_its_4_nearest_Al_Å": [1.851, 1.859, 1.868], "mean_distance_from_F_to_its_2_nearest_Al_Å": [1.88, 1.89, 1.9]}, "(+2/+1)_between_different_centres_above_the_valence_band_eV": [0.904, 0.957, 1.011], "(+1/0)_between_different_centres_above_the_valence_band_eV": [2.361, 2.362, 2.363]}, "biaxial_strain_on_(0 0 1)": {"strain_%": [-2.0, -1.0, 0.0, 1.0, 2.0], "stress_GPa": [-13.01, -6.29, 0.0, 5.88, 11.37], "volume_change_per_unit_strain": 1.52, "band_gap_eV": [8.594, 8.408, 8.17, 7.843, 7.519], "rise_of_the_valence_top_beyond_its_mean_slope_meV": [222, 88, 0, -2, -6], "charge_+2": {"change_in_formation_energy_meV": [497, 206, 0, -43, -100], "the_same_at_the_conduction_band_meV": [1345, 682, 0, -697, -1402], "mean_distance_from_F_to_its_3_nearest_Al_Å": [1.93, 1.944, 1.958, 1.972, 1.988], "mean_distance_from_N_to_its_1_nearest_O_Å": [1.595, 1.596, 1.598, 1.598, 1.598]}, "charge_+1": {"change_in_formation_energy_meV": [249, 104, 0, -25, -60], "the_same_at_the_conduction_band_meV": [673, 342, 0, -352, -710], "mean_distance_from_N_to_its_4_nearest_Al_Å": [1.941, 1.954, 1.967, 1.98, 1.993], "mean_distance_from_F_to_its_2_nearest_Al_Å": [1.906, 1.916, 1.927, 1.937, 1.947]}, "charge_0": {"change_in_formation_energy_meV": [192, 97, 0, -99, -200], "mean_distance_from_N_to_its_4_nearest_Al_Å": [1.843, 1.851, 1.859, 1.868, 1.876], "mean_distance_from_F_to_its_2_nearest_Al_Å": [1.869, 1.879, 1.89, 1.9, 1.911]}, "(+2/+1)_between_different_centres_above_the_valence_band_eV": [0.709, 0.855, 0.957, 0.974, 0.997], "(+1/0)_between_different_centres_above_the_valence_band_eV": [2.305, 2.355, 2.362, 2.288, 2.222]}, "uniaxial_stress_along_[1 0 0]_unless_another_is_named": {"strain_%": [-1.0, 0.0, 1.0], "stress_GPa": [-4.3, 0.0, 4.23], "volume_change_per_unit_strain": 0.53, "band_gap_eV": [8.242, 8.17, 8.053], "rise_of_the_valence_top_beyond_its_mean_slope_meV": [40, 0, 0], "charge_+2": {"direction": ["[0 1 0]", null, "[1 0 0]"], "change_in_formation_energy_meV": [73, 0, -24], "the_same_at_the_conduction_band_meV": [217, 0, -258], "mean_distance_from_F_to_its_3_nearest_Al_Å": [1.95, 1.958, 1.961], "mean_distance_from_N_to_its_1_nearest_O_Å": [1.598, 1.598, 1.596]}, "charge_+1": {"direction": ["[1 0 0]", null, "[1 1 0]"], "change_in_formation_energy_meV": [20, 0, -56], "the_same_at_the_conduction_band_meV": [92, 0, -173], "mean_distance_from_N_to_its_4_nearest_Al_Å": [1.964, 1.967, 1.973], "mean_distance_from_F_to_its_2_nearest_Al_Å": [1.919, 1.927, 1.918]}, "charge_0": {"direction": ["[0 1 0]", null, "[1 0 0]"], "change_in_formation_energy_meV": [7, 0, -61], "mean_distance_from_N_to_its_4_nearest_Al_Å": [1.856, 1.859, 1.862], "mean_distance_from_F_to_its_2_nearest_Al_Å": [1.881, 1.89, 1.884]}, "(+2/+1)_between_different_centres_above_the_valence_band_eV": [0.904, 0.957, 0.925], "(+1/0)_between_different_centres_above_the_valence_band_eV": [2.349, 2.362, 2.357]}}, "run_times": ["HSE06 relaxation and search for lower states of the perfect supercell, in the DFT code (190 atoms): 35 s on one H200.", "HSE06 relaxation and search for lower states, in the DFT code, 3 runs (190 atoms): 1,794 to 5,059 s each on 8 vCPUs (AMD EPYC 9755, Intel Xeon).", "HSE06 relaxations and searches for lower states under strain of the perfect supercell, in the DFT code (190 atoms): 43 s on one H100.", "HSE06 relaxations and searches for lower states under strain of the perfect supercell, in the DFT code, 4 runs (190 atoms): 38 to 74 s each on one H200.", "HSE06 relaxations and searches for lower states under strain, in the DFT code, 3 runs (190 atoms): 9,536 to 26,193 s each on 8 vCPUs (Intel Xeon).", "DD-r²SCAN relaxation and search for lower states of the perfect supercell, in the DFT code (190 atoms): 36 s on one H200.", "DD-r²SCAN relaxation and search for lower states, in the DFT code, 3 runs (190 atoms): 34 to 42 s each on one H100.", "r²SCAN relaxation and search for lower states of the perfect supercell, in the DFT code (190 atoms): 118 s on 8 vCPUs (AMD EPYC).", "r²SCAN relaxation and search for lower states, in the DFT code, 3 runs (190 atoms): 158 to 210 s each on 8 vCPUs (AMD EPYC, Intel Xeon)."]}